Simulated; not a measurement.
{"film": "amorphous InGaZnO₄ of low density (5.53 g/cm³)", "defect": "an added H₂ molecule", "series": "H₂ molecules in amorphous InGaZnO₄ of low density (5.53 g/cm³), from site to site", "method": "Plane-wave PAW DFT in our DFT code, at the one k-point (¼, ¼, ¼) and at the film's own fixed lattice. r²SCAN found the structures, with the middle of a smooth cutoff at 330 eV in the searches and then at 540 eV. HSE06, DD-PBE0 and HISS are single points at those structures, at 510 eV. DD-PBE0 has 1/ε∞ = 0.292 of exact exchange, by the film's calculated ε∞, and HISS is a double range-separated hybrid. An even number of electrons was relaxed without spin, and then tested for a lower magnetic state in r²SCAN, but in the hybrids only at saddles with a narrow gap. \"HSE06, relaxed\" is no single point, but has each structure converged again in HSE06. At each charge DFT relaxed starting structures about the site, and for a full shell that stayed there a learned potential proposed more. The lowest form at the site was taken, which needn't be the lowest in the cell. Where hops were searched, it then settled, step by step, into any lower minimum that it reaches with its electrons kept, either over less than 0.2 eV or, if that minimum is no hop away, by a way no higher than its lowest hop. Values are for the settled form unless they say otherwise. Only intact H₂ was searched, and a split pair may lie lower. Its turning is treated as a harmonic vibration, which is crude in a wide void. A hop moves an O or H by over 1.5 Å to another site, or changes what an H is bonded to. It keeps any trapped electrons at every minimum and saddle on its way, and in r²SCAN has a barrier back of at least 0.15 eV. Its barrier is r²SCAN's highest saddle over the start, with no zero-point energy or correction for images. Where it has several, those within 0.1 eV of that one were tested too, and some lower ones, as where its prefactor is large. Its rate adds the waiting time over any of them that lengthens the wait by a quarter or more in some method. An untested one may still be the slowest. A rate is along that one way, and counts no time in any minimum but the start. A hop's end may fall further. A single hop may be undone, so these aren't the activation energies of diffusion. Climbing-image nudged elastic bands (NEBs) ran towards the likeliest neighbouring minima. A saddle was sought at each hump, and any that converged was relaxed down both sides, until saddles, or NEBs with no hump, joined the two ends, or a few rounds had run. The lowest hops found are given, with each sort of end in turn. Rates are from harmonic transition-state theory with quantum modes and no thermal expansion, times Skodje and Truhlar's tunnelling factor for a parabolic barrier. A prefactor is one saddle's rate divided by exp(−barrier/kT), so it includes the zero-point energy, which the barrier leaves out. Every method's rate has r²SCAN's prefactor, in which any other mode within 15 cm⁻¹ of zero counts as 15. The modes are the whole cell's, at the lower cutoff. Structures and charges are r²SCAN's. In, Ga and Zn count as bonded to O within 2.65, 2.35 and 2.5 Å, and to H within 2.45, 2.2 and 2.25. A bond to O is broken or made if it passes that by 0.15 Å on both sides. Coordinates are in Å from the O, the vacant site, the H or the middle of two H.", "film's_making": "The film is modelled by 8 cubic, periodic and stoichiometric cells of 168 atoms, with no surface and no hydrogen of their own. A learned potential cooled each from a melt, at 10 K/ps from 1,900 to 700 K, in a swollen box that it then released, which left it less dense, with wider voids. r²SCAN relaxed the cells to zero pressure, though a cube keeps a shear stress of about 1 GPa, and aged them: it put a vacancy (neutral, and +2) or a proton at each O, or a hydride beside each metal atom, relaxed, undid that and relaxed again, and kept any form that was over 0.04 eV lower with no O–O or metal–metal bond. A wider search can still find lower ones. A sputtered or ALD film isn't made so, and its structure may differ.", "known_errors": "At 34 sites r²SCAN's search was repeated with twice the effort and another seed. Of their 50 lowest barriers, 37 stayed within 0.05 eV. The rest moved by a median of 24%, and three several-fold, mostly as the defect began in another form. At the full cutoff and with opposite finite differences, 12 hops' r²SCAN prefactors moved by 0.08 of a decade (root mean square; 20%), but the harmonic approximation itself wasn't tested. Converged again in cells eight times as large, in r²SCAN at the lower cutoff, 61 barriers moved by 0.10 eV (root mean square; 12% of their mean), and most where the defect rearranges the film widely. Nine more had saddles whose filled level lay over r²SCAN's conduction edge or within 0.3 eV of it, and at least four of those ionised. Even with their electrons kept at the defect, the nine fell by 25% on average (17% in HSE06 at those structures), and two by over 75%. At the same structures, 31 r²SCAN barriers differed in VASP by 0.05 eV (root mean square; 6%). Against the RPA at the same structures, 36 barriers of defects with H were on average 12% lower in r²SCAN, and 7 to 8% in HSE06 and DD-PBE0, while HISS's scattered by 12%. For 24 of bare vacancies, the root mean square difference was 5% in HSE06 and DD-PBE0, 10% in r²SCAN and 14% in HISS.", "lab_check": "We found no measured barrier or rate that is known to be this defect's, so these values are unchecked. Models of films' anneals and transistors' drift that were built on like calculations have missed their tests against measurements.", "cell": {"atoms": "In24 Ga24 Zn24 O96", "side_Å": 13.13, "film's_density_g/cm³": 5.53}, "site": "cell 3, site 116, an O that was chosen beside its cell's widest void", "charges": [{"charge": "0", "start": {"hydrogen_is": "one H on metal and a hydroxyl", "hydrogen": [{"nearest_O_Å": 0.983, "next_O_Å": 1.66, "between_those_O_Å": 2.54, "nearest_O's_metals": "Ga at 1.88 Å (4 O), Zn at 2.00 Å (3 O)", "other_H_Å": 3.447, "Bader_charge_e": 0.61}, {"nearest_O_Å": 2.762, "its_metals": "Zn at 1.66 Å (3 O), Zn at 1.68 Å (3 O)", "other_H_Å": 3.447, "Bader_charge_e": -0.41}]}, "search": "132 relaxations at neighbouring places, 58 NEBs and 52 saddles", "ionising": "It can give electrons to the conduction band, as it becomes two hydroxyls. In r²SCAN the lowest such way found has its top 2.07 eV over the start. That is only an upper bound, and has no rate, since the band lies well over its true edge at this k-point.", "hops": [{"hop": "from one H on metal and a hydroxyl to H₂", "saddles_on_the_way": 3, "H_moves_Å": [3.43, 1.11], "film's_change": {"furthest_move": "Zn by 1.13 Å", "move_over_0.5_Å": "2 Zn", "bonds_broken": "1 Zn–O", "bonds_made": "2 Zn–O"}, "saddle": {"its_unstable_mode_moves_most": "H", "hydrogen": [{"nearest_O_Å": 1.451, "other_H_Å": 0.884, "Bader_charge_e": 0.33}, {"nearest_O_Å": 2.334, "its_metals": "Zn at 1.81 Å (3 O)", "other_H_Å": 0.884, "Bader_charge_e": -0.34}], "atoms_within_3.5_Å_of_the_moving_H_xyz": "H 0.00 0.00 0.00; H -0.64 0.54 -0.26; O 1.10 -0.84 0.43; Zn 2.50 0.32 -0.35; Zn -1.03 1.87 -1.44; Ga 1.37 -0.60 2.28; O -0.27 0.03 2.84; O 2.15 2.04 0.40; Zn 1.58 -2.70 -0.42; O -0.24 1.13 -3.04; O -2.86 1.27 1.44", "imaginary_wavenumber_cm⁻¹": 385}, "end": {"hydrogen_is": "H₂", "hydrogen": [{"nearest_O_Å": 2.443, "other_H_Å": 0.757, "Bader_charge_e": 0.02}, {"nearest_O_Å": 2.294, "its_metals": "Zn at 2.18 Å (3 O)", "other_H_Å": 0.757, "Bader_charge_e": -0.01}]}, "end_over_the_start_eV": {"r²SCAN": 0.43, "HSE06": 0.43, "DD-PBE0": 0.43, "HISS": 0.4, "HSE06, relaxed": 0.44}, "barrier_eV": {"r²SCAN": 0.6, "HSE06": 0.63, "DD-PBE0": 0.66, "HISS": 0.7, "HSE06, relaxed": 0.64}, "barrier's_range_across_methods": {"eV": 0.11, "percent_of_their_mean": 16}, "zero-point_change_eV": -0.15, "other_saddles_that_slow_it": [{"over_r²SCAN's_highest_eV": {"r²SCAN": -0.09, "HSE06": -0.08, "DD-PBE0": -0.11, "HISS": -0.15}, "imaginary_wavenumber_cm⁻¹": 397, "zero-point_change_eV": -0.03, "prefactor_THz": {"100 °C": 28.0, "250 °C": 27.0, "400 °C": 27.0}}], "rates": {"100 °C": {"prefactor_THz": 480.0, "log10_of_the_rate_per_second": {"r²SCAN": 6.3, "HSE06": 5.8, "DD-PBE0": 5.6, "HISS": 5.1, "HSE06, relaxed": 5.6}, "range_in_decades": 1.2, "H's_rate_over_D's": 2.3}, "250 °C": {"prefactor_THz": 170.0, "log10_of_the_rate_per_second": {"r²SCAN": 8.2, "HSE06": 7.8, "DD-PBE0": 7.7, "HISS": 7.4, "HSE06, relaxed": 7.7}, "range_in_decades": 0.8, "H's_rate_over_D's": 1.8}, "400 °C": {"prefactor_THz": 100.0, "log10_of_the_rate_per_second": {"r²SCAN": 9.3, "HSE06": 9.0, "DD-PBE0": 8.9, "HISS": 8.6, "HSE06, relaxed": 8.9}, "range_in_decades": 0.6, "H's_rate_over_D's": 1.6}}, "notes": ["Its rates, and H's over D's (in r²SCAN), count the other saddle given too, while the barrier and the prefactor beside them are those of r²SCAN's highest alone. A height over it is from single points at both saddles, as the search left them, with spin tested only at a narrow gap. Relaxed HSE06 takes HSE06's."]}, {"hop": "the proton moves to another O", "saddles_on_the_way": 2, "places_move,_whichever_atoms_take_them,_by_Å": {"the hydroxyl's O": 2.7, "the proton": 3.14, "the hydride": 0.09}, "film's_change": {"furthest_move": "Zn by 0.52 Å", "move_over_0.5_Å": "1 Zn", "bonds_broken": "1 Zn–O"}, "saddle": {"its_unstable_mode_moves_most": "H", "hydrogen": [{"nearest_O_Å": 1.203, "next_O_Å": 1.29, "between_those_O_Å": 2.36, "nearest_O's_metals": "Zn at 1.97 Å (4 O), Ga at 2.05 Å (4 O), In at 2.20 Å (5 O)", "other_H_Å": 2.444, "Bader_charge_e": 0.6}, {"nearest_O_Å": 2.572, "its_metals": "Zn at 1.66 Å (3 O), Zn at 1.72 Å (3 O)", "other_H_Å": 2.444, "Bader_charge_e": -0.43}], "atoms_within_3.5_Å_of_the_moving_H_xyz": "H 0.00 0.00 0.00; O -0.36 0.44 1.06; O 1.03 -0.43 -0.64; Ga 1.62 -0.08 1.12; H -0.32 1.19 -2.11; Zn 1.39 1.11 -1.88; Zn -1.63 -0.73 2.01; In -1.42 2.36 1.20; O 1.61 -1.65 2.01; O -1.51 -2.52 1.11; Zn 1.47 -2.23 -1.72; Zn 0.51 -2.94 1.13; O 2.02 2.58 -0.86; O -2.97 1.78 -0.01", "imaginary_wavenumber_cm⁻¹": 1158}, "end": {"hydrogen_is": "one H on metal and a hydroxyl", "hydrogen": [{"nearest_O_Å": 0.98, "next_O_Å": 2.02, "between_those_O_Å": 2.63, "nearest_O's_metals": "Zn at 2.01 Å (4 O), Ga at 2.14 Å (4 O), In at 2.25 Å (5 O)", "other_H_Å": 2.403, "Bader_charge_e": 0.61}, {"nearest_O_Å": 2.639, "its_metals": "Zn at 1.66 Å (3 O), Zn at 1.73 Å (3 O)", "other_H_Å": 2.403, "Bader_charge_e": -0.44}]}, "end_over_the_start_eV": {"r²SCAN": 0.5, "HSE06": 0.51, "DD-PBE0": 0.54, "HISS": 0.59, "HSE06, relaxed": 0.51}, "barrier_eV": {"r²SCAN": 0.78, "HSE06": 0.82, "DD-PBE0": 0.87, "HISS": 0.97, "HSE06, relaxed": 0.82}, "barrier's_range_across_methods": {"eV": 0.19, "percent_of_their_mean": 22}, "zero-point_change_eV": -0.15, "rates": {"100 °C": {"prefactor_THz": 4100.0, "log10_of_the_rate_per_second": {"r²SCAN": 5.1, "HSE06": 4.5, "DD-PBE0": 3.9, "HISS": 2.5, "HSE06, relaxed": 4.5}, "range_in_decades": 2.5, "H's_rate_over_D's": 4.9}, "250 °C": {"prefactor_THz": 970.0, "log10_of_the_rate_per_second": {"r²SCAN": 7.5, "HSE06": 7.1, "DD-PBE0": 6.6, "HISS": 5.7, "HSE06, relaxed": 7.1}, "range_in_decades": 1.8, "H's_rate_over_D's": 3.0}, "400 °C": {"prefactor_THz": 480.0, "log10_of_the_rate_per_second": {"r²SCAN": 8.8, "HSE06": 8.5, "DD-PBE0": 8.2, "HISS": 7.4, "HSE06, relaxed": 8.5}, "range_in_decades": 1.4, "H's_rate_over_D's": 2.4}}}, {"hop": "the proton moves to another O", "saddles_on_the_way": 2, "at_the_highest": "a rearrangement on the way", "places_move,_whichever_atoms_take_them,_by_Å": {"the hydroxyl's O": 2.85, "the proton": 2.51, "the hydride": 0.18}, "film's_change": {"furthest_move": "Zn by 1.59 Å", "move_over_0.5_Å": "2 Zn and 1 O", "bonds_broken": "1 In–O and 1 Zn–O", "bonds_made": "2 Zn–O"}, "saddle": {"its_unstable_mode_moves_most": "H", "hydrogen": [{"nearest_O_Å": 0.964, "next_O_Å": 2.02, "between_those_O_Å": 2.78, "nearest_O's_metals": "Ga at 1.85 Å (4 O), In at 2.15 Å (5 O)", "other_H_Å": 4.32, "Bader_charge_e": 0.57}, {"nearest_O_Å": 2.711, "its_metals": "Zn at 1.64 Å (3 O), Zn at 1.74 Å (3 O)", "other_H_Å": 4.32, "Bader_charge_e": -0.43}], "atoms_within_3.5_Å_of_the_moving_H_xyz": "H 0.00 0.00 0.00; O 0.72 0.60 -0.24; O -0.36 -1.96 -0.32; Zn -1.99 -0.73 0.24; O -1.68 1.01 0.98; Ga 2.03 0.12 0.98; In 0.42 1.19 -2.28; Ga -0.66 -1.87 -2.12; O 2.07 -1.72 1.18; O 0.64 -0.81 -2.89; O -2.37 -0.94 -1.78; Zn -1.49 2.75 0.09; Ga 0.83 -3.00 0.60; O 1.73 0.84 2.60; O -0.31 3.01 -1.53; Ga -1.56 1.38 2.80", "imaginary_wavenumber_cm⁻¹": 607}, "end": {"hydrogen_is": "one H on metal and a hydroxyl", "hydrogen": [{"nearest_O_Å": 1.01, "next_O_Å": 1.53, "between_those_O_Å": 2.52, "nearest_O's_metals": "Ga at 1.86 Å (4 O), In at 2.15 Å (5 O)", "other_H_Å": 5.177, "Bader_charge_e": 0.62}, {"nearest_O_Å": 2.696, "its_metals": "Zn at 1.64 Å (3 O), Zn at 1.73 Å (3 O)", "other_H_Å": 5.177, "Bader_charge_e": -0.43}]}, "end_over_the_start_eV": {"r²SCAN": 0.63, "HSE06": 0.63, "DD-PBE0": 0.64, "HISS": 0.68, "HSE06, relaxed": 0.62}, "barrier_eV": {"r²SCAN": 0.9, "HSE06": 0.92, "DD-PBE0": 0.93, "HISS": 0.95, "HSE06, relaxed": 0.93}, "barrier's_range_across_methods": {"eV": 0.06, "percent_of_their_mean": 6}, "zero-point_change_eV": -0.03, "rates": {"100 °C": {"prefactor_THz": 6.9, "log10_of_the_rate_per_second": {"r²SCAN": 0.7, "HSE06": 0.4, "DD-PBE0": 0.3, "HISS": 0.0, "HSE06, relaxed": 0.3}, "range_in_decades": 0.8, "H's_rate_over_D's": 1.5}, "250 °C": {"prefactor_THz": 6.2, "log10_of_the_rate_per_second": {"r²SCAN": 4.2, "HSE06": 3.9, "DD-PBE0": 3.9, "HISS": 3.6, "HSE06, relaxed": 3.8}, "range_in_decades": 0.6, "H's_rate_over_D's": 1.4}, "400 °C": {"prefactor_THz": 6.1, "log10_of_the_rate_per_second": {"r²SCAN": 6.1, "HSE06": 5.9, "DD-PBE0": 5.8, "HISS": 5.6, "HSE06, relaxed": 5.8}, "range_in_decades": 0.4, "H's_rate_over_D's": 1.4}}}]}], "note_on_the_runs": "A run of rough relaxations has up to four, with the time of all and the steps of the longest.", "run_times": ["rough r²SCAN relaxations of a search, in our DFT code, 36 runs (170 atoms): 121 to 679 s each on 8 vCPUs (AMD EPYC, Intel Xeon).", "rough r²SCAN bands, with their saddles and descents, in our DFT code, 58 runs (170 atoms): 124 to 3,277 s each on 8 vCPUs (AMD EPYC, Intel Xeon).", "r²SCAN saddle search and single point, in our DFT code, 4 runs (170 atoms): 307 to 373 s each on 8 vCPUs (AMD EPYC).", "single points in HSE06, DD-PBE0, HISS, with the search for lower states, in our DFT code, 6 runs (170 atoms): 38 to 48 s each on one H200.", "HSE06 saddle search and single point, in our DFT code, 3 runs (170 atoms): 28 to 35 s each on one H200.", "r²SCAN relaxation and single point, in our DFT code, 3 runs (170 atoms): 275 to 345 s each on 8 vCPUs (AMD EPYC).", "HSE06 relaxation and single point, in our DFT code, 3 runs (170 atoms): 22 to 36 s each on one H200.", "the whole cell's rough r²SCAN force constants, by finite differences, in our DFT code, 4 runs (170 atoms): 185 to 203 s each on one H200.", "the whole cell's rough r²SCAN force constants, by finite differences, in our DFT code (170 atoms): 260 s on one H100.", "single points in r²SCAN, HSE06, DD-PBE0, HISS, with the search for lower states, in our DFT code, 3 runs (170 atoms): 42 to 48 s each on one H100."]}